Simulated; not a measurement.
{"film": "amorphous In–Ga–Zn oxide (In:Ga:Zn = 5:1:6)", "defect": "one added Cl", "series": "Added Cl atoms in amorphous In–Ga–Zn oxide (In:Ga:Zn = 5:1:6), from site to site", "method": "Plane-wave PAW DFT in our DFT code, at the one k-point (¼, ¼, ¼) and at the film's own fixed lattice. r²SCAN found the structures, with the middle of a smooth cutoff at 330 eV in the searches and then at 540 eV. HSE06, DD-PBE0 and HISS are single points at those structures, at 510 eV. DD-PBE0 has 1/ε∞ = 0.256 of exact exchange, by the film's calculated ε∞, and HISS is a double range-separated hybrid. An even number of electrons was relaxed without spin, and then tested for a lower magnetic state in r²SCAN, but not in the hybrids. \"HSE06, relaxed\" is no single point, but has each structure converged again in HSE06. At each charge DFT relaxed starting structures about the site. Where a first round of those gave a form of the wanted sort, with an even number of electrons, a learned potential proposed more. The lowest form of that sort was taken, which needn't be the lowest in the cell. Where hops were searched, it then settled, step by step, into any lower minimum that it reaches with its charge kept, either over less than 0.2 eV or, if that minimum is no hop away, by a way no higher than its lowest hop. The film wasn't annealed about it. Only the ion Cl⁻ was searched, between the film's atoms or in the place of an O that it pushes out. The first starts lay within about 3.5 Å of the chosen O, and were followed wherever they relaxed to. A hop moves the defect by over 1.5 Å, or changes which anions are bonded to each other. It keeps its charge all the way, and in r²SCAN has a barrier back of at least 0.15 eV. Ways on which the charge leaves for a band weren't aimed at, and don't count. A move of under 2.5 Å counts only if the ion both loses a metal and gains one. Changing places with an O was hardly searched. A hop may only cross the void that it's in, and leaving that can take several times as much, so the lowest doesn't show how mobile it is. A hop's barrier is r²SCAN's highest saddle over the start, with no zero-point energy or correction for images. Where it has several, those within 0.1 eV of that one were tested too, and some lower ones, as where its prefactor is large. Its rate adds the waiting time over any of them that lengthens the wait by a quarter or more in some method. An untested one may still be the slowest. A rate is along that one way, and counts no time in any minimum but the start. A hop's end may fall further. A single hop may be undone, so these aren't the activation energies of diffusion. Climbing-image nudged elastic bands (NEBs) ran towards the likeliest neighbouring minima. A saddle was sought at each hump, and any that converged was relaxed down both sides, until saddles, or NEBs with no hump, joined the two ends, or a few rounds had run. The lowest hops found are given, with each sort of end in turn. Rates are from harmonic transition-state theory with quantum modes and no thermal expansion, times Skodje and Truhlar's tunnelling factor for a parabolic barrier. A prefactor is one saddle's rate divided by exp(−barrier/kT), so it includes the zero-point energy, which the barrier leaves out. Every method's rate has r²SCAN's prefactor, in which any other mode within 15 cm⁻¹ of zero counts as 15. The modes are the whole cell's, at the lower cutoff. Structures and charges are r²SCAN's. A way that was still unjoined after a few rounds of NEBs was dropped, unless those put it under every joined hop, in which case more were run. In, Ga and Zn count as bonded to O, F or N within 2.65, 2.35 and 2.5 Å, and to Cl within 0.35 more. Two anions are bonded within 2.1 Å, or 2.3 with Cl. A metal's count of O leaves out an added O₂. Its bond to O is broken or made if it passes that length by 0.15 Å on both sides.", "film's_making": "The film is modelled by 7 cubic, periodic and stoichiometric cells of 162 atoms, with no surface and no hydrogen of their own. A learned potential cooled each from a melt, at 10 K/ps from 1,900 to 700 K, at no pressure. 1 more of this film's cells was dropped for beginning to crystallise. r²SCAN relaxed the cells to zero pressure, though a cube keeps a shear stress of about 1 GPa, and aged them: it put a vacancy (neutral, and +2) or a proton at each O, or a hydride beside each metal atom, relaxed, undid that and relaxed again, and kept any form that was over 0.04 eV lower with no O–O or metal–metal bond. A wider search can still find lower ones. A sputtered or ALD film isn't made so, and its structure may differ.", "known_errors": "At 14 sites of seven such defects in two compositions, r²SCAN's search was repeated with about twice the starts and paths. Two, of F and Cl in an O's place, found lower starts and hadn't ended. Of the others' 14 lowest barriers, eight stayed within 0.05 eV, and six fell, by 3 to 23%, so a lower hop is often missed. Converged again in cells four times as large, in r²SCAN at the lower cutoff, 13 barriers moved by 0.06 eV (root mean square; 4% of their mean), and one of them by about 20%. Another, which moves 26 atoms, didn't converge there. At the same structures, 94 r²SCAN barriers, none of them O₂'s, differed in VASP by 0.05 eV (root mean square; 4% of their mean), and the oxide ion's by 9%. Against the RPA at the same structures, 131 barriers of F, Cl, N₂ and the oxide ion differed by 8% in r²SCAN, 4% in HSE06, 5% in DD-PBE0 and 14% in HISS (root mean squares, over their mean of 1.3 eV). These defects' prefactors weren't tested, and nor was the harmonic approximation.", "lab_check": "We know of no measured barrier or rate that is surely this defect's, so these values are unchecked.", "cell": {"atoms": "In30 Ga6 Zn36 O90", "side_Å": 12.66, "film's_density_g/cm³": 6.14}, "site": "cell 1, site 137, an O that was chosen at random, apart from its cell's others", "charges": [{"charge": "−1", "start": {"it_is": "a chloride ion", "its_anions": [{"atom": "Cl", "its_metals_(and_how_many_O_each_has)": "Zn at 2.45 Å (4 O), Zn at 2.53 Å (4 O), In at 2.63 Å (5 O), In at 2.75 Å (5 O)", "Bader_charge_e": -0.68}]}, "search": "84 relaxations at neighbouring places, 90 NEBs and 73 saddles, some of which may be the same", "hops": [{"hop": "Cl moves to another place", "its_move_Å": 2.28, "its_metals": {"kept": "InZn", "lost": "InZn", "gained": "Zn2"}, "saddles_on_the_way": 6, "film's_change": {"furthest_move": "O by 3.40 Å", "move_over_0.5_Å": "14 O, 1 Cl, 4 In, 1 Ga and 5 Zn", "bonds_broken": "9 In–O, 3 Ga–O and 8 Zn–O", "bonds_made": "9 In–O, 3 Ga–O and 5 Zn–O"}, "saddle": {"its_unstable_mode_moves_most": "O", "its_anions": [{"atom": "Cl", "its_metals_(and_how_many_O_each_has)": "In at 2.42 Å (4 O), Zn at 2.54 Å (4 O), Zn at 2.58 Å (4 O), Zn at 2.62 Å (4 O), Zn at 2.63 Å (4 O)", "Bader_charge_e": -0.65}], "moving_O's_metals": "Ga at 1.84 Å (4 O), Zn at 1.91 Å (4 O), Zn at 1.92 Å (4 O)", "atoms_within_3.5_Å_of_the_moving_O_xyz": "O 0.00 0.00 0.00; Ga 1.49 0.93 -0.55; Zn -1.35 0.98 0.94; Zn -0.57 -1.84 -0.06; O 2.55 0.91 0.96; O 2.23 -0.19 -1.83; O -0.31 -2.19 -1.96; O 0.17 -2.45 1.67; Cl -2.07 1.48 -1.54; O 0.98 2.40 -1.50; O -1.34 0.30 2.77; In -0.75 0.08 -3.01; O -0.78 2.94 0.92; O -3.16 0.16 0.51; In 0.25 -0.91 3.08", "imaginary_wavenumber_cm⁻¹": 81}, "end": {"it_is": "a chloride ion", "its_anions": [{"atom": "Cl", "its_metals_(and_how_many_O_each_has)": "In at 2.46 Å (4 O), Zn at 2.61 Å (4 O), Zn at 2.75 Å (4 O), Zn at 2.84 Å (4 O)", "Bader_charge_e": -0.69}]}, "end_over_the_start_eV": {"r²SCAN": 1.1, "HSE06": 1.15, "DD-PBE0": 1.15, "HISS": 1.22, "HSE06, relaxed": 1.16}, "barrier_eV": {"r²SCAN": 1.88, "HSE06": 1.79, "DD-PBE0": 1.79, "HISS": 1.69, "HSE06, relaxed": 1.79}, "barrier's_range_across_methods": {"eV": 0.19, "percent_of_their_mean": 11}, "zero-point_change_eV": 0.02, "rates": {"100 °C": {"prefactor_THz": 45.0, "log10_of_the_rate_per_second": {"r²SCAN": -11.7, "HSE06": -10.5, "DD-PBE0": -10.5, "HISS": -9.1, "HSE06, relaxed": -10.5}, "range_in_decades": 2.6}, "250 °C": {"prefactor_THz": 59.0, "log10_of_the_rate_per_second": {"r²SCAN": -4.3, "HSE06": -3.5, "DD-PBE0": -3.5, "HISS": -2.5, "HSE06, relaxed": -3.4}, "range_in_decades": 1.9}, "400 °C": {"prefactor_THz": 67.0, "log10_of_the_rate_per_second": {"r²SCAN": -0.2, "HSE06": 0.4, "DD-PBE0": 0.4, "HISS": 1.2, "HSE06, relaxed": 0.4}, "range_in_decades": 1.4}}, "notes": ["Much of the cell rearranges on the way, so its barrier and prefactor may depend strongly on the cell's size."]}, {"hop": "Cl moves to another place", "its_move_Å": 2.99, "its_metals": {"kept": "Zn", "lost": "In2Zn", "gained": "GaZn"}, "saddles_on_the_way": 2, "film's_change": {"furthest_move": "O by 3.10 Å", "move_over_0.5_Å": "5 O, 1 Cl and 2 Zn", "bonds_broken": "2 Ga–O and 4 Zn–O", "bonds_made": "3 In–O, 1 Ga–O and 3 Zn–O"}, "saddle": {"its_unstable_mode_moves_most": "O", "its_anions": [{"atom": "Cl", "its_metals_(and_how_many_O_each_has)": "Zn at 2.26 Å (4 O), Zn at 2.35 Å (4 O), Ga at 2.58 Å (4 O)", "Bader_charge_e": -0.68}], "moving_O's_metals": "Ga at 1.78 Å (4 O), Zn at 1.95 Å (4 O), Zn at 2.06 Å (5 O)", "atoms_within_3.5_Å_of_the_moving_O_xyz": "O 0.00 0.00 0.00; Ga 0.95 0.97 1.14; Zn -0.06 0.76 -1.80; Zn -1.26 -1.58 -0.39; O -1.95 -0.14 -1.63; Zn -2.39 1.07 -0.07; O 0.56 0.22 2.78; Zn -1.18 -0.60 2.52; O 1.06 2.39 -1.22; Ga 1.56 -1.74 -1.81; O -1.18 -2.29 1.46; O 2.52 -1.72 -0.25; O -0.16 -2.54 -1.79; O 0.35 2.78 1.36; O 0.87 -0.44 -2.98; O 2.74 1.42 0.95; O -2.73 0.38 1.77; Ga -0.25 3.40 -0.42", "imaginary_wavenumber_cm⁻¹": 97}, "end": {"it_is": "a chloride ion", "its_anions": [{"atom": "Cl", "its_metals_(and_how_many_O_each_has)": "Zn at 2.26 Å (4 O), Zn at 2.33 Å (4 O), Ga at 2.42 Å (4 O)", "Bader_charge_e": -0.67}]}, "end_over_the_start_eV": {"r²SCAN": 1.12, "HSE06": 1.15, "DD-PBE0": 1.16, "HISS": 1.25, "HSE06, relaxed": 1.16}, "barrier_eV": {"r²SCAN": 1.98, "HSE06": 1.97, "DD-PBE0": 1.98, "HISS": 2.03, "HSE06, relaxed": 1.97}, "barrier's_range_across_methods": {"eV": 0.07, "percent_of_their_mean": 3}, "zero-point_change_eV": -0.01, "rates": {"100 °C": {"prefactor_THz": 34.0, "log10_of_the_rate_per_second": {"r²SCAN": -13.3, "HSE06": -13.1, "DD-PBE0": -13.1, "HISS": -13.9, "HSE06, relaxed": -13.1}, "range_in_decades": 0.9}, "250 °C": {"prefactor_THz": 37.0, "log10_of_the_rate_per_second": {"r²SCAN": -5.5, "HSE06": -5.4, "DD-PBE0": -5.5, "HISS": -6.0, "HSE06, relaxed": -5.4}, "range_in_decades": 0.6}, "400 °C": {"prefactor_THz": 38.0, "log10_of_the_rate_per_second": {"r²SCAN": -1.3, "HSE06": -1.2, "DD-PBE0": -1.2, "HISS": -1.6, "HSE06, relaxed": -1.2}, "range_in_decades": 0.5}}}], "barriers_of_the_other_hops_that_were_found,_in_r²SCAN_at_the_lower_cutoff_eV": [2.01, 2.19, 2.28, 2.29], "notes": ["While its hops were searched, it settled 0.38 eV under the first search's lowest form, in r²SCAN, and they start from there."]}], "note_on_the_runs": "A run of rough relaxations has up to four, with the time of all and the steps of the longest.", "run_times": ["rough r²SCAN relaxations of a search, in our DFT code, 24 runs (163 atoms): 130 to 2,131 s each on 4 vCPUs (AMD EPYC, Intel Xeon).", "rough r²SCAN bands, with their saddles and descents, in our DFT code, 90 runs (163 atoms): 153 to 9,028 s each on 4 vCPUs (AMD EPYC, Intel Xeon).", "r²SCAN saddle search and single point, in our DFT code, 2 runs (163 atoms): 199 to 275 s each on 8 vCPUs (AMD EPYC, Intel Xeon).", "single points in HSE06, DD-PBE0, HISS, with the search for lower states, in our DFT code, 4 runs (163 atoms): 38 to 56 s each on one H100.", "HSE06 saddle search and single point, in our DFT code, 2 runs (163 atoms): 27 to 41 s each on one H100.", "r²SCAN relaxation and single point, in our DFT code, 2 runs (163 atoms): 182 to 200 s each on 8 vCPUs (AMD EPYC).", "HSE06 relaxation and single point, in our DFT code, 2 runs (163 atoms): 32 to 36 s each on one H100.", "the whole cell's rough r²SCAN force constants, by finite differences, in our DFT code, 5 runs (163 atoms): 175 to 244 s each on one H100.", "single points in r²SCAN, HSE06, DD-PBE0, HISS, with the search for lower states, in our DFT code, 3 runs (163 atoms): 40 to 56 s each on one H100."]}